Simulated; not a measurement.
{"subject": "Diffusion of F along the Σ7 (321)[-111] symmetric tilt boundary of Ir (fcc)", "series": ["Solutes and the host's own atoms diffusing along the Σ7 (321)[-111] symmetric tilt boundary of Ir (fcc), in which the moving element changes", "Diffusion of F along grain boundaries of Ir (fcc), in which the boundary changes", "Diffusion of F along the Σ7 (321)[-111] symmetric tilt boundary of metals, in which the host changes"], "method": "Plane-wave PAW r²SCAN, at a cutoff of 570 eV, with no spin–orbit coupling, zero-point energy, tunnelling or entropy. The periodic cell has 144 sites and one defect, 8.6 Å from its images. Its size is fixed, as are the atoms at its second boundary, 12.6 Å away. The perfect crystal's cell has 108 sites, and meshes that are about as dense. A learned potential proposed the defect's forms and the hops between them, some of several atoms at once, within about 4.5 Å of the boundary. An optimiser of ours then relaxed on r²SCAN's forces the forms that might be lowest, and the forms and saddles of the lowest routes, aiming at 0.03 eV/Å, on 5 k-points and with a Gaussian smearing of 0.25 eV. Those runs had no spin. It passed by those of the host's hops that the potential, corrected by the case's DFT results, put about 0.3 eV or more under their route's top. Hops in which atoms pass from site to site in a ring round the cell were left out. Each relaxed hop was traced from end to end, in steps that move no atom by more than about 1 Å, so a short one may have no points but its ends and its top. No frequencies were calculated. Each energy is a single point on 29 k-points, with a search for lower electronic states, extrapolated from a smearing of 0.15 eV. There the program solves a few k-points and interpolates to the rest, and the search's trials take a coarser mesh. The other methods are such single points on r²SCAN's deciding structures, on 29 k-points, scaled to their own volume of Ir: PBEsol (510 eV, lengths × 0.9959) and RPBE (510 eV, lengths × 1.011). Lengths, charges and moments are r²SCAN's. A route is a chain of hops that carries F on without end, at least partly along the named direction, and its migration barrier is its highest point over that defect's lowest form. A guest and its vacancy or extra atom travel together, within about half the cell's width, so routes on which they part are left out. Each activation energy counts from the lowest state in its own cell, so where the boundary binds the mover it can have a higher one than the crystal and still carry more. An activation energy adds the cost of forming that defect from the lowest state of F in the same cell, with the host's atoms taken from or given to the perfect crystal.", "known_errors": "In random cases without a gap, a second search, twice as hard and on another potential, changed the easiest direction's value by 0.03 eV on average (2% of the mean value), and by over 0.1 eV in 4 of 32, and the other direction's by 0.02 eV on average (1% of the mean value), and by over 0.1 eV in 3 of 32. In tests, mostly of metals' grain boundaries, a new search in a cell of about twice the area changed the easiest direction's value by 0.15 eV on average (8% of the mean value), and by over 0.1 eV in 7 of 12, and the other direction's by 0.13 eV on average (6% of the mean value), and by over 0.1 eV in 3 of 11. One ordered boundary or interface at 0 K isn't a real one, which is more disordered and has many routes.", "lab_check": "This sort missed its lab check, of activation energies in metals. Differences between guests in one metal were off by 0.41 eV, or 148% of their measured size. Differences between metals' self-diffusion were off by 0.50 eV, or 54% of their measured size. Most guests' measurements are of the triple product, which includes segregation, and were compared with the route's top over the guest in the perfect crystal. The median of three of our higher-energy boundaries stood for a polycrystal. Each was taken in its easiest direction, though a real polycrystal needs the harder ones too.", "clean_boundary": {"method": "r²SCAN", "crystal": "fcc", "sigma": 7, "disorientation_deg": 38.21, "energy_J_m2": 1.521, "excess_volume_A": 0.28, "work_of_separation_J_m2": 4.77, "roomiest_hole_radius_A": 2.17, "roomiest_hole_radius_in_the_bulk_A": 1.92, "repeat_in_coincidence_cells": 1, "found_by": "A search of 1,725 trials on interatomic potentials, ranked by the learned PET-MAD, varied the grains' slide, the boundary's number of atoms and its repeat, at the crystal's composition. r²SCAN relaxed the lowest candidates, and this is the lowest of those that ended soundly, or the simplest that ties with it."}, "in_the_perfect_crystal": [{"defect": "F on a site", "searched": {"PET-MAD": {"starts": 5, "forms": 2}, "r²SCAN": {"forms": 1}}, "forms": [{"form": "A", "F": {"neighbours_A": {"Ir": [2.34, 2.34, 2.34]}, "next_atom_beyond_those_A": 2.79, "Voronoi_volume_A3": 14.2, "from_the_nearest_Ir_site_A": 0.56, "Bader_charge_e": -0.66}, "over_the_lowest_form_eV": {"r²SCAN": 0.0}}], "lowest_form_over_the_lowest_state_of_F_here_eV": {"r²SCAN": 0.0, "PBEsol": 0.0, "RPBE": 0.0}}, {"defect": "F in place of Ir, with one Ir vacancy", "searched": {"PET-MAD": {"starts": 24, "forms": 6, "paths": 113}, "r²SCAN": {"forms": 1, "paths": 1, "further_tops_looked_at": 3}}, "forms": [{"form": "A", "F": {"neighbours_A": {"Ir": [2.09, 2.09]}, "next_atom_beyond_those_A": 2.74, "Voronoi_volume_A3": 17.2, "from_the_nearest_Ir_site_A": 1.43, "Bader_charge_e": -0.64}, "emptiest_Ir_site_before_it_was_emptied": {"neighbours_A": {"Ir": [2.72, 2.72, 2.72, 2.72, 2.72, 2.72, 2.72, 2.72, 2.72, 2.72, 2.72, 2.72]}, "next_atom_beyond_those_A": 3.84, "Voronoi_volume_A3": 14.2}, "nearest_atom_to_that_site_now_A": 1.43, "F_to_that_A": 1.43, "over_the_lowest_form_eV": {"r²SCAN": 0.0}}], "lowest_form_over_the_lowest_state_of_F_here_eV": {"r²SCAN": 0.3, "PBEsol": 0.64, "RPBE": 0.31}, "main_hops": [{"hop": 1, "between_forms": ["A", "A"], "atoms_that_move_A": [["Ir", 2.79], ["F", 1.5]], "F_at_the_top": {"neighbours_A": {"Ir": [2.04]}, "next_atom_beyond_those_A": 2.57, "Voronoi_volume_A3": 13.5, "Bader_charge_e": -0.67}, "top_over_its_two_ends_eV": {"r²SCAN": [2.64, 2.64]}, "top_over_the_lowest_form_eV": {"r²SCAN": 2.64}}], "lowest_route_in_any_direction": {"hops_in_a_repeat": 4, "repeat_A": 2.72, "highest_hop": 1, "migration_barrier_eV": {"r²SCAN": 2.64, "PBEsol": 2.63, "RPBE": 2.5}}}, {"defect": "F as an interstitial", "searched": {"PET-MAD": {"starts": 23, "forms": 2, "paths": 10}, "r²SCAN": {"forms": 1, "paths": 2, "further_tops_looked_at": 2}}, "forms": [{"form": "A", "F": {"neighbours_A": {"Ir": [2.01, 2.01, 2.01, 2.01]}, "next_atom_beyond_those_A": 3.17, "Voronoi_volume_A3": 11.3, "Bader_charge_e": -0.66}, "over_the_lowest_form_eV": {"r²SCAN": 0.0}}], "lowest_form_over_the_lowest_state_of_F_here_eV": {"r²SCAN": 2.28, "PBEsol": 2.54, "RPBE": 2.42}, "main_hops": [{"hop": 1, "between_forms": ["A", "A"], "atoms_that_move_A": [["F", 1.92]], "F_at_the_top": {"neighbours_A": {"Ir": [1.98, 2.0, 2.21, 2.22, 2.44, 2.45]}, "next_atom_beyond_those_A": 2.9, "Voronoi_volume_A3": 10.4, "Bader_charge_e": -0.69}, "top_over_its_two_ends_eV": {"r²SCAN": [1.59, 1.59]}, "top_over_the_lowest_form_eV": {"r²SCAN": 1.59}}], "lowest_route_in_any_direction": {"hops_in_a_repeat": 2, "repeat_A": 2.72, "highest_hop": 1, "migration_barrier_eV": {"r²SCAN": 1.59, "PBEsol": 1.3, "RPBE": 1.27}}}], "at_the_boundary": [{"defect": "F on a site", "searched": {"PET-MAD": {"starts": 24, "forms": 8}, "r²SCAN": {"forms": 3}}, "forms": [{"form": "A", "F": {"height_A": 0.37, "neighbours_A": {"Ir": [2.18, 2.25]}, "next_atom_beyond_those_A": 2.54, "Voronoi_volume_A3": 15.6, "from_the_nearest_Ir_site_A": 0.55, "Bader_charge_e": -0.67}, "over_the_lowest_form_eV": {"r²SCAN": 0.0}}], "lowest_form_over_the_lowest_state_of_F_here_eV": {"r²SCAN": 0.0, "PBEsol": 0.0, "RPBE": 0.0}}, {"defect": "F in place of Ir, with one Ir vacancy", "searched": {"PET-MAD": {"starts": 289, "forms": 286, "paths": 1209}, "r²SCAN": {"forms": 17, "paths": 18, "further_tops_looked_at": 17}}, "forms": [{"form": "A", "F": {"height_A": 0.35, "neighbours_A": {"Ir": [2.08, 2.49, 2.65]}, "next_atom_beyond_those_A": 2.97, "Voronoi_volume_A3": 18.6, "from_the_nearest_Ir_site_A": 1.16, "Bader_charge_e": -0.67}, "emptiest_Ir_site_before_it_was_emptied": {"height_A": 0.54, "neighbours_A": {"Ir": [2.52, 2.55, 2.58, 2.6, 2.63, 2.64, 2.66, 2.68, 2.73]}, "next_atom_beyond_those_A": 3.5, "Voronoi_volume_A3": 14.7}, "nearest_atom_to_that_site_now_A": 1.5, "F_to_that_A": 1.5, "over_the_lowest_form_eV": {"r²SCAN": 0.0}}, {"form": "B", "F": {"height_A": 0.15, "neighbours_A": {"Ir": [2.13, 2.23]}, "next_atom_beyond_those_A": 2.56, "Voronoi_volume_A3": 18.3, "from_the_nearest_Ir_site_A": 1.03, "Bader_charge_e": -0.65}, "emptiest_Ir_site_before_it_was_emptied": {"height_A": 0.89, "neighbours_A": {"Ir": [2.52, 2.55, 2.64, 2.64, 2.64, 2.72, 2.79, 2.8, 2.93, 2.95]}, "next_atom_beyond_those_A": 3.29, "Voronoi_volume_A3": 15.6}, "nearest_atom_to_that_site_now_A": 1.76, "F_to_that_A": 1.76, "over_the_lowest_form_eV": {"r²SCAN": 1.12}}, {"form": "C", "F": {"height_A": 0.57, "neighbours_A": {"Ir": [2.17, 2.19, 2.22]}, "next_atom_beyond_those_A": 2.77, "Voronoi_volume_A3": 14.6, "from_the_nearest_Ir_site_A": 0.88, "Bader_charge_e": -0.67}, "emptiest_Ir_site_before_it_was_emptied": {"height_A": 0.54, "neighbours_A": {"Ir": [2.52, 2.55, 2.58, 2.6, 2.63, 2.64, 2.66, 2.68, 2.73]}, "next_atom_beyond_those_A": 3.5, "Voronoi_volume_A3": 14.7}, "nearest_atom_to_that_site_now_A": 1.71, "F_to_that_A": 3.76, "host_atoms_well_off_their_sites": 1, "over_the_lowest_form_eV": {"r²SCAN": 1.54}}], "lowest_form_over_the_lowest_state_of_F_here_eV": {"r²SCAN": 0.42, "PBEsol": 0.54, "RPBE": 0.28}, "main_hops": [{"hop": 1, "between_forms": ["C", "B"], "atoms_that_move_A": [["Ir", 2.36], ["F", 1.31], ["Ir", 0.89]], "F_at_the_top": {"height_A": 0.11, "neighbours_A": {"Ir": [2.02]}, "next_atom_beyond_those_A": 2.54, "Voronoi_volume_A3": 16.3, "Bader_charge_e": -0.65}, "top_over_its_two_ends_eV": {"r²SCAN": [0.41, 0.83]}, "top_over_the_lowest_form_eV": {"r²SCAN": 1.95}}], "lowest_route_along_[-111]": {"hops_in_a_repeat": 17, "repeat_A": {"[-111]": 4.44, "[1-45]": 4.15}, "highest_hop": 1, "migration_barrier_eV": {"r²SCAN": 1.95, "PBEsol": 1.94, "RPBE": 1.85}}, "lowest_route_along_[1-45]": {"hops_in_a_repeat": 17, "repeat_A": {"[-111]": 4.44, "[1-45]": 4.15}, "highest_hop": 1, "migration_barrier_eV": {"r²SCAN": 1.95, "PBEsol": 1.94, "RPBE": 1.85}}}, {"defect": "F as an interstitial", "searched": {"PET-MAD": {"starts": 83, "forms": 20, "paths": 121}, "r²SCAN": {"forms": 4, "paths": 4, "further_tops_looked_at": 8}}, "forms": [{"form": "A", "F": {"height_A": 0.19, "neighbours_A": {"Ir": [2.1, 2.13, 2.3, 2.35, 2.5]}, "next_atom_beyond_those_A": 2.67, "Voronoi_volume_A3": 12.0, "Bader_charge_e": -0.67}, "over_the_lowest_form_eV": {"r²SCAN": 0.0}}, {"form": "B", "F": {"height_A": 1.35, "neighbours_A": {"Ir": [1.99, 2.04, 2.12, 2.43]}, "next_atom_beyond_those_A": 2.8, "Voronoi_volume_A3": 12.9, "Bader_charge_e": -0.67}, "host_atoms_well_off_their_sites": 1, "over_the_lowest_form_eV": {"r²SCAN": 0.72}}, {"form": "C", "F": {"height_A": 1.91, "neighbours_A": {"Ir": [1.98, 2.07, 2.23, 2.23]}, "next_atom_beyond_those_A": 2.65, "Voronoi_volume_A3": 11.9, "Bader_charge_e": -0.67}, "host_atoms_well_off_their_sites": 1, "over_the_lowest_form_eV": {"r²SCAN": 1.01}}], "lowest_form_over_the_lowest_state_of_F_here_eV": {"r²SCAN": 1.29, "PBEsol": 1.18, "RPBE": 1.27}, "main_hops": [{"hop": 1, "between_forms": ["A", "A"], "atoms_that_move_A": [["F", 3.35]], "F_at_the_top": {"height_A": 0.55, "neighbours_A": {"Ir": [2.09, 2.12, 2.21, 2.25]}, "next_atom_beyond_those_A": 2.59, "Voronoi_volume_A3": 11.9, "Bader_charge_e": -0.68}, "top_over_its_two_ends_eV": {"r²SCAN": [0.58, 0.58]}, "top_over_the_lowest_form_eV": {"r²SCAN": 0.58}}, {"hop": 2, "between_forms": ["A", "B"], "atoms_that_move_A": [["F", 1.85], ["Ir", 0.98]], "F_at_the_top": {"height_A": 1.28, "neighbours_A": {"Ir": [1.98, 2.03, 2.12]}, "next_atom_beyond_those_A": 2.44, "Voronoi_volume_A3": 12.4, "Bader_charge_e": -0.66}, "top_over_its_two_ends_eV": {"r²SCAN": [0.77, 0.05]}, "top_over_the_lowest_form_eV": {"r²SCAN": 0.77}}, {"hop": 3, "between_forms": ["B", "C"], "atoms_that_move_A": [["F", 1.94]], "F_at_the_top": {"height_A": 1.93, "neighbours_A": {"Ir": [2.08, 2.1, 2.14]}, "next_atom_beyond_those_A": 2.56, "Voronoi_volume_A3": 12.2, "Bader_charge_e": -0.69}, "top_over_its_two_ends_eV": {"r²SCAN": [0.49, 0.2]}, "top_over_the_lowest_form_eV": {"r²SCAN": 1.21}}, {"hop": 4, "between_forms": ["A", "C"], "atoms_that_move_A": [["F", 3.24], ["Ir", 0.83]], "F_at_the_top": {"height_A": 1.81, "neighbours_A": {"Ir": [2.03, 2.07, 2.09]}, "next_atom_beyond_those_A": 2.51, "Voronoi_volume_A3": 11.7, "Bader_charge_e": -0.68}, "top_over_its_two_ends_eV": {"r²SCAN": [1.4, 0.39]}, "top_over_the_lowest_form_eV": {"r²SCAN": 1.4}}], "lowest_route_along_[-111]": {"hops_in_a_repeat": 2, "repeat_A": {"[-111]": 6.66, "[1-45]": 0.0}, "highest_hop": 1, "migration_barrier_eV": {"r²SCAN": 0.58, "PBEsol": 0.58, "RPBE": 0.53}}, "lowest_route_along_[1-45]": {"hops_in_a_repeat": 4, "repeat_A": {"[-111]": 2.22, "[1-45]": 4.15}, "highest_hop": 4, "migration_barrier_eV": {"r²SCAN": 1.4, "PBEsol": 1.54, "RPBE": 1.36}}}], "result": {"in the perfect crystal": {"carried_in_r²SCAN_by": "F in place of Ir, with one Ir vacancy", "activation_energy_eV": {"r²SCAN": 2.94, "PBEsol": 3.27, "RPBE": 2.81}}, "along [-111]": {"carried_in_r²SCAN_by": "F as an interstitial", "activation_energy_eV": {"r²SCAN": 1.87, "PBEsol": 1.76, "RPBE": 1.8}}, "along [1-45]": {"carried_in_r²SCAN_by": "F in place of Ir, with one Ir vacancy", "activation_energy_eV": {"r²SCAN": 2.37, "PBEsol": 2.48, "RPBE": 2.13}}, "segregation_energy_eV_negative_if_bound": {"r²SCAN": -1.66, "PBEsol": -1.64, "RPBE": -1.54}, "easiest_top_over_the_lowest_state_in_the_perfect_crystal_eV": {"r²SCAN": 0.21, "PBEsol": 0.12, "RPBE": 0.26}, "easiest_direction_less_the_perfect_crystal_eV": {"r²SCAN": -1.07, "PBEsol": -1.51, "RPBE": -1.01}, "agreement": "The methods agree on the sign. In r²SCAN, PBEsol and RPBE the activation energy is lower along the boundary. They span 0.50 eV, or 33% of the largest.", "with_the_segregation_energy_counted": {"about": "That difference plus the segregation energy is the change in the activation energy of the flux of F, while it's dilute and in equilibrium with the perfect crystal. A strongly bound one soon fills its sites, and then gains less.", "easiest_direction_less_the_perfect_crystal_eV": {"r²SCAN": -2.72, "PBEsol": -3.15, "RPBE": -2.54}, "agreement": "The methods agree on the sign. In r²SCAN, PBEsol and RPBE that flux has a lower activation energy along the boundary. They span 0.61 eV, or 19% of the largest."}, "log10_rates": {"about": "The common logarithm of (kT/h) exp(−E/kT), per second, with that activation energy as E. The prefactor is assumed, and entropies and correlation are left out, so it may be off by a few powers of ten.", "at_100_C": {"easiest direction": {"r²SCAN": -12.4, "PBEsol": -10.9, "RPBE": -11.4, "spread": 1.5}, "perfect crystal": {"r²SCAN": -26.8, "PBEsol": -31.3, "RPBE": -25.1, "spread": 6.2}}, "at_400_C": {"easiest direction": {"r²SCAN": -0.9, "PBEsol": -0.0, "RPBE": -0.3, "spread": 0.9}, "perfect crystal": {"r²SCAN": -8.9, "PBEsol": -11.3, "RPBE": -7.9, "spread": 3.4}}}}, "structures": {"of": "F as an interstitial, at the boundary, relaxed in r²SCAN", "cell_A": [[8.8796, -4.1531, 0.0], [2.2199, 8.3061, 0.0], [0.0, 0.0, 25.2326]], "boundary_at_z_A": 12.62, "symbols": "Ir Ir Ir Ir Ir Ir Ir Ir Ir Ir Ir Ir Ir Ir Ir Ir Ir Ir Ir Ir Ir Ir Ir Ir Ir Ir Ir Ir Ir Ir Ir Ir Ir Ir Ir Ir Ir Ir Ir Ir Ir Ir Ir Ir Ir Ir Ir Ir Ir Ir Ir Ir Ir Ir Ir Ir Ir Ir Ir Ir Ir Ir Ir Ir Ir Ir Ir Ir Ir Ir Ir Ir Ir Ir Ir Ir Ir Ir Ir Ir Ir Ir Ir Ir Ir Ir Ir Ir Ir Ir Ir Ir Ir Ir Ir Ir Ir Ir Ir Ir Ir Ir Ir Ir Ir Ir Ir Ir Ir Ir Ir Ir Ir Ir Ir Ir Ir Ir Ir Ir Ir Ir Ir Ir Ir Ir Ir Ir Ir Ir Ir Ir Ir Ir Ir Ir Ir Ir Ir Ir Ir Ir Ir Ir F", "lowest_form_A": [[1.6, 5.79, 0.54], [1.78, 3.28, 0.89], [-0.57, 4.53, 1.4], [-0.59, 1.93, 1.96], [0.52, 6.08, 23.27], [2.76, 4.53, 23.83], [-1.55, 3.28, 24.35], [0.5, 1.64, 24.7], [8.26, 5.79, 0.54], [8.44, 3.28, 0.89], [6.08, 4.53, 1.4], [6.07, 1.93, 1.96], [7.18, 6.08, 23.27], [9.41, 4.53, 23.83], [5.11, 3.28, 24.35], [7.15, 1.64, 24.7], [6.04, 9.94, 0.54], [6.22, 7.43, 0.89], [3.86, 8.68, 1.4], [3.85, 6.08, 1.96], [4.96, 10.23, 23.27], [7.19, 8.68, 23.83], [2.89, 7.43, 24.35], [4.93, 5.79, 24.7], [1.66, 7.56, 2.46], [1.65, 4.88, 2.97], [1.65, 2.21, 3.46], [-0.56, 3.71, 3.98], [3.88, 5.18, 4.49], [1.66, 6.65, 5.01], [1.66, 3.99, 5.53], [-0.58, 5.48, 6.02], [-0.56, 2.82, 6.55], [3.87, 4.31, 7.05], [1.64, 5.78, 7.55], [1.66, 3.11, 8.08], [-0.58, 4.59, 8.58], [-0.56, 1.9, 9.07], [1.65, 7.57, 9.61], [1.63, 4.89, 10.14], [1.68, 2.21, 10.63], [-0.55, 3.56, 11.01], [3.77, 5.07, 11.69], [1.72, 6.67, 12.05], [0.7, 2.53, 13.14], [0.68, 5.23, 13.78], [2.85, 3.78, 14.05], [2.83, 6.4, 14.57], [0.59, 0.76, 15.1], [0.58, 3.39, 15.63], [0.59, 6.11, 16.2], [2.8, 4.6, 16.65], [-1.63, 3.12, 17.14], [0.58, 1.63, 17.69], [0.57, 4.31, 18.2], [2.81, 2.83, 18.67], [2.79, 5.49, 19.22], [-1.65, 4.0, 19.7], [0.58, 2.52, 20.21], [0.57, 5.2, 20.74], [2.79, 3.71, 21.24], [2.78, 6.37, 21.77], [0.56, 0.73, 22.26], [0.56, 3.41, 22.77], [8.32, 7.56, 2.46], [8.31, 4.88, 2.97], [8.31, 2.21, 3.45], [6.1, 3.71, 3.99], [10.53, 5.18, 4.49], [8.32, 6.66, 5.03], [8.32, 3.99, 5.53], [6.08, 5.48, 6.02], [6.1, 2.82, 6.56], [10.53, 4.29, 7.02], [8.3, 5.78, 7.55], [8.31, 3.11, 8.07], [6.08, 4.59, 8.6], [6.1, 1.93, 9.13], [8.29, 7.56, 9.61], [8.3, 4.87, 10.12], [8.34, 2.23, 10.62], [6.1, 3.77, 11.18], [10.43, 5.05, 11.72], [8.33, 6.64, 12.05], [7.29, 2.62, 13.13], [7.13, 5.07, 13.57], [9.51, 3.79, 14.01], [9.49, 6.38, 14.58], [7.24, 0.79, 15.2], [7.24, 3.43, 15.62], [7.25, 6.1, 16.11], [9.46, 4.61, 16.64], [5.02, 3.12, 17.14], [7.23, 1.65, 17.7], [7.23, 4.32, 18.19], [9.46, 2.84, 18.69], [9.44, 5.49, 19.22], [5.01, 4.0, 19.7], [7.24, 2.53, 20.22], [7.23, 5.2, 20.74], [9.45, 3.72, 21.26], [9.43, 6.37, 21.77], [7.21, 0.74, 22.26], [7.22, 3.42, 22.78], [6.1, 11.72, 2.46], [6.09, 9.04, 2.97], [6.09, 6.37, 3.46], [3.88, 7.86, 3.99], [8.31, 9.34, 4.5], [6.1, 10.82, 5.03], [6.1, 8.14, 5.54], [3.87, 9.63, 6.02], [3.88, 6.97, 6.56], [8.31, 8.46, 7.05], [6.08, 9.94, 7.55], [6.08, 7.26, 8.09], [3.86, 8.73, 8.59], [3.87, 6.08, 9.12], [6.09, 11.73, 9.62], [6.08, 9.05, 10.11], [6.09, 6.37, 10.64], [3.91, 7.93, 11.21], [8.07, 9.18, 11.72], [6.12, 10.84, 12.06], [5.07, 6.68, 13.17], [4.93, 9.19, 13.53], [7.26, 7.93, 14.05], [7.28, 10.55, 14.57], [5.02, 4.92, 15.12], [5.05, 7.59, 15.63], [5.04, 10.25, 16.11], [7.25, 8.77, 16.64], [2.81, 7.28, 17.14], [5.01, 5.8, 17.68], [5.02, 8.47, 18.18], [7.24, 6.98, 18.67], [7.23, 9.64, 19.22], [2.8, 8.15, 19.7], [5.02, 6.68, 20.21], [5.0, 9.35, 20.74], [7.23, 7.87, 21.25], [7.22, 10.53, 21.77], [4.99, 4.89, 22.26], [5.0, 7.57, 22.77], [-1.07, 4.51, 12.81]], "top_of_the_easiest_route_A": [[1.6, 5.79, 0.54], [1.78, 3.28, 0.89], [-0.57, 4.53, 1.4], [-0.59, 1.93, 1.96], [0.52, 6.08, 23.27], [2.76, 4.53, 23.83], [-1.55, 3.28, 24.35], [0.5, 1.64, 24.7], [8.26, 5.79, 0.54], [8.44, 3.28, 0.89], [6.08, 4.53, 1.4], [6.07, 1.93, 1.96], [7.18, 6.08, 23.27], [9.41, 4.53, 23.83], [5.11, 3.28, 24.35], [7.15, 1.64, 24.7], [6.04, 9.94, 0.54], [6.22, 7.43, 0.89], [3.86, 8.68, 1.4], [3.85, 6.08, 1.96], [4.96, 10.23, 23.27], [7.19, 8.68, 23.83], [2.89, 7.43, 24.35], [4.93, 5.79, 24.7], [1.67, 7.57, 2.45], [1.65, 4.88, 2.96], [1.65, 2.21, 3.46], [-0.56, 3.71, 3.98], [3.88, 5.18, 4.49], [1.66, 6.66, 5.01], [1.66, 3.99, 5.53], [-0.57, 5.48, 6.01], [-0.56, 2.82, 6.55], [3.88, 4.3, 7.04], [1.65, 5.79, 7.53], [1.66, 3.11, 8.08], [-0.58, 4.6, 8.56], [-0.57, 1.9, 9.06], [1.65, 7.58, 9.61], [1.68, 4.95, 10.01], [1.67, 2.16, 10.6], [-0.68, 3.65, 11.0], [3.81, 5.1, 11.67], [1.74, 6.77, 12.08], [0.65, 2.43, 13.23], [0.6, 5.27, 13.84], [2.84, 3.74, 14.11], [2.86, 6.4, 14.59], [0.58, 0.74, 15.12], [0.58, 3.4, 15.66], [0.58, 6.11, 16.21], [2.81, 4.6, 16.66], [-1.64, 3.12, 17.14], [0.57, 1.63, 17.7], [0.57, 4.32, 18.21], [2.81, 2.82, 18.67], [2.79, 5.48, 19.23], [-1.65, 4.0, 19.7], [0.58, 2.52, 20.21], [0.57, 5.19, 20.74], [2.79, 3.71, 21.25], [2.78, 6.37, 21.78], [0.56, 0.73, 22.27], [0.56, 3.41, 22.77], [8.33, 7.57, 2.46], [8.31, 4.88, 2.97], [8.31, 2.22, 3.45], [6.1, 3.71, 3.99], [10.54, 5.19, 4.49], [8.32, 6.67, 5.03], [8.32, 3.99, 5.53], [6.08, 5.48, 6.02], [6.1, 2.82, 6.56], [10.53, 4.3, 7.03], [8.3, 5.78, 7.55], [8.31, 3.12, 8.08], [6.09, 4.59, 8.6], [6.1, 1.94, 9.12], [8.29, 7.55, 9.61], [8.31, 4.88, 10.13], [8.33, 2.22, 10.64], [6.12, 3.75, 11.22], [10.46, 5.1, 11.67], [8.35, 6.66, 12.08], [7.33, 2.48, 13.16], [7.12, 5.01, 13.51], [9.49, 3.79, 14.04], [9.49, 6.39, 14.59], [7.24, 0.75, 15.13], [7.24, 3.43, 15.61], [7.25, 6.09, 16.11], [9.46, 4.6, 16.65], [5.02, 3.11, 17.14], [7.23, 1.65, 17.7], [7.23, 4.32, 18.19], [9.46, 2.84, 18.71], [9.44, 5.48, 19.22], [5.02, 4.0, 19.7], [7.23, 2.52, 20.21], [7.22, 5.19, 20.74], [9.45, 3.72, 21.27], [9.43, 6.38, 21.77], [7.21, 0.74, 22.26], [7.22, 3.42, 22.77], [6.11, 11.72, 2.46], [6.09, 9.04, 2.97], [6.09, 6.37, 3.46], [3.88, 7.86, 3.98], [8.32, 9.34, 4.5], [6.1, 10.82, 5.03], [6.1, 8.14, 5.53], [3.87, 9.63, 6.01], [3.87, 6.97, 6.54], [8.31, 8.46, 7.05], [6.09, 9.94, 7.55], [6.08, 7.26, 8.08], [3.87, 8.73, 8.57], [3.89, 6.08, 9.1], [6.1, 11.72, 9.63], [6.09, 9.05, 10.12], [6.1, 6.37, 10.65], [3.93, 7.92, 11.22], [8.23, 9.21, 11.7], [6.13, 10.85, 12.08], [5.09, 6.67, 13.17], [4.94, 9.18, 13.54], [7.28, 7.93, 14.05], [7.28, 10.53, 14.57], [5.03, 4.9, 15.12], [5.05, 7.57, 15.63], [5.04, 10.23, 16.12], [7.25, 8.76, 16.64], [2.81, 7.27, 17.16], [5.01, 5.79, 17.69], [5.01, 8.46, 18.19], [7.24, 6.98, 18.67], [7.23, 9.64, 19.22], [2.8, 8.14, 19.71], [5.01, 6.67, 20.21], [5.0, 9.35, 20.74], [7.23, 7.86, 21.24], [7.22, 10.53, 21.77], [4.99, 4.89, 22.26], [5.0, 7.57, 22.77], [1.04, 4.27, 12.06]]}, "run_times": ["search for forms and paths on the learned potential PET-MAD, 27 runs (107 to 145 atoms): 2 to 690 s each on 8 vCPUs (AMD EPYC, Intel Xeon).", "search for forms and paths on the learned potential PET-MAD, 2 runs (143 to 145 atoms): 2,376 to 6,563 s each on 16 vCPUs (AMD EPYC).", "force constants on the learned potential PET-MAD, from which DFT's optimiser starts, 18 runs (143 to 145 atoms): 40 to 151 s each on 8 vCPUs (AMD EPYC, Intel Xeon).", "r²SCAN relaxations of forms, paths and saddles in the DFT code, 25 runs (143 to 145 atoms): 14 to 319 s each on one H100.", "r²SCAN single point, with a search for lower electronic states, in the DFT code, 16 runs (107 to 145 atoms): 45 to 76 s each on one H100.", "PBEsol stresses of the perfect crystal, for its lattice, in the DFT code (1 atoms): 5 s on 16 vCPUs (AMD EPYC).", "PBEsol single point, with a search for lower electronic states, in the DFT code, 11 runs (107 to 145 atoms): 24 to 47 s each on one H100.", "RPBE stresses of the perfect crystal, for its lattice, in the DFT code (1 atoms): 5 s on 16 vCPUs (AMD EPYC).", "RPBE single point, with a search for lower electronic states, in the DFT code, 11 runs (107 to 145 atoms): 27 to 36 s each on one H100.", "r²SCAN single point, with a search for lower electronic states, in the DFT code, 2 runs (108 to 144 atoms): 49 to 57 s each on one H200.", "r²SCAN relaxations of forms, paths and saddles in the DFT code, 9 runs (107 to 109 atoms): 158 to 3,020 s each on 8 vCPUs (AMD EPYC 9755, Intel Xeon).", "r²SCAN single point, with a search for lower electronic states, in the DFT code (108 atoms): 1,274 s on 16 vCPUs (Intel Xeon).", "PBEsol single point, with a search for lower electronic states, in the DFT code (108 atoms): 143 s on 16 vCPUs (Intel Xeon).", "RPBE single point, with a search for lower electronic states, in the DFT code (108 atoms): 128 s on 16 vCPUs (AMD EPYC).", "PBEsol single point, with a search for lower electronic states, in the DFT code (108 atoms): 22 s on one H200.", "RPBE single point, with a search for lower electronic states, in the DFT code (108 atoms): 22 s on one H200."]}